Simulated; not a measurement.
{"material": "P-6m2 LiPd(10-10) on P-3m1 La₂O₃(01-11)", "family": "metals on semiconductors and insulators", "design": {"substrate": "La2O3", "film": "LiPd", "fit": 1}, "method": "One abrupt interface between two stoichiometric slabs in vacuum, at 0 K, with the film strained to the substrate. Indices are on the axes of each space group's standard setting. Each crystal was relaxed beforehand in r²SCAN+rVV10 in VASP. The learned potential PET-MAD ranked its faces and endings, and with D3 chose the arrangement, and but for magnetic metals and some other magnets set the film's thinning and inner displacements and each slab's far face, which DFT holds as they are. r²SCAN+rVV10 in our DFT code (PAW, 480 eV, dipole correction) relaxed up to 6 Å on each side of the interface, and the same atoms of each slab alone, for up to three pairs of endings. The values are those of the pair with the highest work of separation less the cost of its two cuts, which is the potential's less what the bare slabs gain in DFT. Band edges are those of the unstrained bulk crystals in HSE06, plus any spin–orbit shift from r²SCAN in VASP, lined up by the atoms' potentials in each slab's middle, and followed to the interface along any field there.", "check_against_measurements": {"summary": "The barriers were compared with published measurements on 249 pairs, whatever face was measured and with a pair's two barriers related by its measured gap, and were 0.45 eV off for electrons and 0.53 for holes (root mean square), with the largest misses on wide gaps. Their differences between two substrates under one metal beat predicting none, though for electrons only narrowly without the gaps of over 5 eV, but those between two metals on one substrate didn't: they were 0.44 eV off against 0.38, though 70% of those measured at 0.2 eV or more had the right sign. The works were compared with those of 62 pairs, mostly from liquid drops on ceramics or glass and then raised by 28% (the median by which the solid metals' calculated surface energies exceed their liquids' measured surface tensions), and were 0.76 J/m² too high on average, most of all on nitrides, SiC and diamond, and their differences were worse than predicting none (1.04 against 0.54 J/m²). The dipole is unchecked. Where two metals' barriers were calculated to differ by 0.65 eV or more, the measured difference was typically a third of that, so a ranking of metals is the calculation's, and may not hold in real contacts. The 25 electron barriers that were calculated at 0.6 eV or less, with 1.5 eV or more for holes, were 0.5 eV too low on average. About a fifth of the library was added after this comparison: most of its magnets, ordered alloys and semimetals, every crystal of over 24 atoms, and those with Pr, Nd or a noble gas. Eleven electron barriers with those metals, seven of them Cr's, were then 0.77 eV off, or 0.43 without Cr on BN, which was 2.2 eV too low. Three more were stopped unfinished.", "properties": {"electron barrier": {"bar": "missed, with an error in a change of substrate of 0.63 eV, against a bar of 0.40 and 1.31 for predicting no change", "least_change_taken_as_resolved": "0.65 eV"}, "hole barrier": {"bar": "missed, with an error in a change of substrate of 0.80 eV, against a bar of 0.40 and 1.71 for predicting no change", "least_change_taken_as_resolved": "0.8 eV"}}, "failed": {"a barrier's change between two metals on one substrate": "an error of 0.44 eV, against a bar of 0.40 and 0.38 for predicting no change", "work of separation": "an error in a change of 1.04 J/m², against a bar of 0.45 and 0.54 for predicting no change"}}, "known_limit": "Against measurements of liquid metals on crystals with a gap, this method's works of separation did worse than predicting no change. They are those of ideal, clean faces, and can be many times the measured ones, above all on diamond, SiC and nitrides.", "warnings": ["Nothing tests how far the two crystals would react in time, or whether this interface could be grown. Other faces, endings or oxygen contents can give very different values."], "substrate": {"formula": "La2O3", "space_group": "P-3m1", "lattice_lengths_A": [3.924, 3.924, 6.077], "face": "(01-11)", "cells_in_the_ending": 1, "outer_planes_before_relaxing": "O, LaO at 0.8 Å, La at 1.2 Å, O at 1.9 Å", "on_the_relaxed_bare_face": "each element's outermost atom lies at a depth of 0.0 Å for O and 0.6 Å for La", "hse06_gap_eV": 5.27, "r2scan_rvv10_gap_without_spin_orbit_coupling_eV": 4.18, "spin_orbit_coupling_included": true, "bare_ionisation_energy_eV": 5.92, "bare_electron_affinity_eV": 0.65}, "film": {"formula": "LiPd", "space_group": "P-6m2", "lattice_lengths_A": [2.76, 2.76, 4.127], "face": "(10-10)", "cells_in_the_ending": 1, "outer_planes_before_relaxing": "Pd, Li at 0.8 Å, Pd at 2.4 Å", "on_the_relaxed_bare_face": "each element's outermost atom lies at a depth of 0.0 Å for Pd and 0.5 Å for Li", "note": "The lattice lengths are the unstrained crystal's, and the bare levels the strained film's.", "bare_work_function_eV": 4.55}, "fit": "5 cells of LiPd(10-10) on 2 of La₂O₃(01-11), with [0001] along [2-1-10], in 54.6 Å² and 120 atoms; the film is strained by +0.9% and −4.9% in the plane and +0.8% along its normal", "values": {"electron_barrier_eV": 2.52, "hole_barrier_eV": 2.76, "work_of_separation_J_per_m2": 1.27, "shortest_distance_across_A": 1.86, "interface_dipole_eV": 1.38}, "standard_errors": {}, "definitions": {"electron_barrier_eV": "The substrate's conduction edge less the Fermi level.", "hole_barrier_eV": "The Fermi level less the substrate's valence edge.", "work_of_separation_J_per_m2": "The energy to part the interface into two relaxed slabs, with the film still strained.", "shortest_distance_across_A": "The shortest distance between an atom of the substrate and one of the film.", "interface_dipole_eV": "How far joining raises the film's levels against the substrate's, from where a common vacuum level puts them."}, "search": ["the learned potential PET-MAD, with D3's dispersion, relaxed 32 placings, and has a work of separation of 1.36 J/m² for this one", "La₂O₃ ends, before relaxing and in one cell of its face, in O, LaO at 0.8 Å, La at 1.2 Å, O at 1.9 Å", "LiPd ends, before relaxing and in one cell of its face, in Pd, Li at 0.8 Å, Pd at 2.4 Å"], "other_endings": [], "bonding": "shortest distance across 1.86 Å (Li–O, the film's atom first); contacts within 1.17 times their covalent radii and 0.7 Å of both atoms' shortest: Li–O 1.8 per nm² at 1.86 Å, Pd–O 3.7 per nm² at 2.06–2.30 Å, Pd–La 9.1 per nm² at 2.86–3.60 Å, Li–La 3.7 per nm² at 3.32–3.56 Å", "structure": {"cell_A": [[3.924, 0.0, 0.0], [0.0, 13.926, 0.0], [0.0, 0.0, 46.08]], "symbols": "O La O La O O La O La O O La O La O O La O La O O La O La O O La O La O O La O La O O La O La O O La O La O O La O La O O La O La O O La O La O O La O La O O La O La O Li Pd Li Pd Li Pd Li Pd Li Pd Li Pd Li Pd Li Pd Li Pd Li Pd Li Pd Li Pd Li Pd Li Pd Li Pd Li Pd Li Pd Li Pd Li Pd Li Pd Li Pd Li Pd Li Pd Li Pd Li Pd", "substrate_atoms": 70, "positions_from_the_learned_potential_A": [[1.96, 5.97, 7.13], [3.92, 4.84, 7.72], [1.97, 2.83, 8.14], [3.92, 1.05, 8.28], [1.96, 13.87, 8.92], [0.0, 4.35, 9.99], [1.96, 3.18, 10.62], [3.92, 1.31, 10.82], [0.0, 6.43, 11.21], [1.96, 5.31, 11.85], [1.96, 2.65, 12.94], [0.0, 1.53, 13.61], [0.0, 6.63, 13.87], [1.96, 4.78, 14.13], [0.0, 3.65, 14.8], [3.92, 0.99, 15.91], [0.0, 6.83, 16.58], [1.96, 4.98, 16.84], [3.92, 3.12, 17.1], [1.96, 1.99, 17.77], [3.92, 6.3, 18.87], [1.96, 5.17, 19.54], [0.0, 3.32, 19.8], [1.96, 1.46, 20.06], [0.0, 0.34, 20.73], [1.97, 4.7, 21.85], [0.01, 3.55, 22.52], [1.96, 1.72, 22.78], [1.97, 6.84, 23.03], [0.01, 5.7, 23.71], [0.0, 3.06, 24.77], [1.96, 1.88, 25.44], [0.02, 0.15, 25.42], [3.92, 5.18, 25.97], [1.96, 3.99, 26.49], [3.92, 12.93, 7.13], [1.96, 11.8, 7.72], [0.0, 9.79, 8.14], [1.96, 8.01, 8.28], [3.92, 6.9, 8.92], [1.96, 11.31, 9.99], [3.92, 10.14, 10.62], [1.96, 8.27, 10.82], [1.96, 13.4, 11.21], [0.0, 12.28, 11.85], [3.92, 9.62, 12.94], [1.96, 8.49, 13.61], [1.96, 13.6, 13.87], [3.92, 11.74, 14.13], [1.96, 10.62, 14.8], [1.96, 7.96, 15.91], [1.96, 13.79, 16.58], [0.0, 11.94, 16.84], [1.96, 10.09, 17.1], [0.0, 8.96, 17.77], [1.96, 13.26, 18.87], [0.0, 12.13, 19.54], [1.96, 10.28, 19.8], [3.92, 8.43, 20.06], [1.96, 7.3, 20.73], [0.01, 11.58, 21.81], [1.97, 10.47, 22.51], [3.92, 8.62, 22.78], [0.0, 13.74, 23.01], [1.97, 12.58, 23.63], [1.96, 9.98, 24.82], [3.91, 8.95, 25.63], [1.97, 7.08, 25.81], [1.95, 12.22, 25.92], [3.91, 11.07, 26.57], [0.0, 5.59, 38.95], [1.97, 4.2, 37.92], [0.0, 4.2, 36.39], [1.97, 5.59, 35.54], [0.0, 5.59, 33.96], [1.97, 4.22, 33.17], [0.01, 4.24, 31.54], [1.97, 5.61, 30.74], [0.0, 2.85, 29.12], [1.97, 4.2, 28.51], [0.0, 8.37, 38.95], [1.97, 6.98, 37.92], [0.0, 6.99, 36.39], [1.97, 8.38, 35.54], [0.0, 8.37, 33.96], [1.97, 6.99, 33.15], [0.0, 7.0, 31.59], [1.97, 8.29, 30.7], [0.01, 5.73, 29.18], [1.97, 7.05, 28.07], [0.0, 11.16, 38.95], [1.97, 9.77, 37.92], [0.0, 9.77, 36.39], [1.97, 11.16, 35.54], [0.0, 11.16, 33.96], [1.97, 9.73, 33.15], [0.0, 9.74, 31.44], [1.97, 11.09, 30.84], [0.01, 8.35, 29.08], [1.98, 9.75, 28.49], [0.0, 0.02, 38.95], [1.97, 12.55, 37.92], [0.0, 12.56, 36.39], [1.97, 0.02, 35.54], [0.0, 0.02, 33.96], [1.97, 12.54, 33.16], [0.01, 12.5, 31.34], [1.97, 0.08, 30.89], [0.01, 11.14, 28.41], [1.97, 12.6, 28.7], [0.0, 2.8, 38.95], [1.97, 1.41, 37.92], [0.0, 1.42, 36.39], [1.97, 2.8, 35.54], [0.0, 2.8, 33.96], [1.97, 1.43, 33.2], [0.01, 1.44, 31.53], [1.97, 2.85, 30.84], [0.0, 0.08, 28.96], [1.97, 1.42, 28.53]], "relaxed_positions_A": [[1.96, 5.97, 7.13], [3.92, 4.84, 7.72], [1.97, 2.83, 8.14], [3.92, 1.05, 8.28], [1.96, 13.87, 8.92], [0.0, 4.35, 9.99], [1.96, 3.18, 10.62], [3.92, 1.31, 10.82], [0.0, 6.43, 11.21], [1.96, 5.31, 11.85], [1.96, 2.65, 12.94], [0.0, 1.53, 13.61], [0.0, 6.63, 13.87], [1.96, 4.78, 14.13], [0.0, 3.65, 14.8], [3.92, 0.99, 15.91], [0.0, 6.83, 16.58], [1.96, 4.98, 16.84], [3.92, 3.12, 17.1], [1.96, 1.99, 17.77], [3.92, 6.3, 18.87], [1.96, 5.17, 19.54], [0.0, 3.32, 19.8], [1.96, 1.46, 20.06], [0.0, 0.34, 20.73], [1.96, 4.65, 21.85], [-0.0, 3.5, 22.52], [1.96, 1.67, 22.83], [1.96, 6.79, 23.05], [-0.0, 5.65, 23.73], [0.0, 2.98, 24.8], [1.96, 1.83, 25.47], [-0.0, 0.04, 25.44], [3.93, 5.12, 25.98], [1.96, 3.94, 26.53], [3.92, 12.93, 7.13], [1.96, 11.8, 7.72], [0.0, 9.79, 8.14], [1.96, 8.01, 8.28], [3.92, 6.9, 8.92], [1.96, 11.31, 9.99], [3.92, 10.14, 10.62], [1.96, 8.27, 10.82], [1.96, 13.4, 11.21], [0.0, 12.28, 11.85], [3.92, 9.62, 12.94], [1.96, 8.49, 13.61], [1.96, 13.6, 13.87], [3.92, 11.74, 14.13], [1.96, 10.62, 14.8], [1.96, 7.96, 15.91], [1.96, 13.79, 16.58], [0.0, 11.94, 16.84], [1.96, 10.09, 17.1], [0.0, 8.96, 17.77], [1.96, 13.26, 18.87], [0.0, 12.13, 19.54], [1.96, 10.28, 19.8], [3.92, 8.43, 20.06], [1.96, 7.3, 20.73], [-0.0, 11.53, 21.81], [1.96, 10.43, 22.51], [3.92, 8.58, 22.84], [-0.0, 13.7, 23.03], [1.96, 12.52, 23.65], [1.96, 9.91, 24.83], [3.92, 8.86, 25.61], [1.96, 7.01, 25.8], [1.96, 12.12, 25.93], [3.92, 10.94, 26.65], [0.01, 5.59, 39.04], [1.97, 4.2, 38.01], [0.01, 4.2, 36.48], [1.97, 5.59, 35.63], [0.01, 5.59, 34.05], [1.97, 4.23, 33.25], [0.01, 4.25, 31.6], [1.97, 5.62, 30.83], [0.01, 2.85, 29.21], [1.97, 4.21, 28.58], [0.01, 8.38, 39.04], [1.97, 6.99, 38.01], [0.01, 6.99, 36.48], [1.97, 8.38, 35.63], [0.01, 8.38, 34.05], [1.97, 6.99, 33.23], [0.01, 7.02, 31.66], [1.97, 8.32, 30.77], [0.01, 5.75, 29.24], [1.97, 7.03, 28.09], [0.01, 11.16, 39.04], [1.97, 9.77, 38.01], [0.01, 9.78, 36.48], [1.97, 11.16, 35.63], [0.01, 11.16, 34.05], [1.97, 9.73, 33.21], [0.01, 9.77, 31.51], [1.97, 11.1, 30.89], [0.01, 8.37, 29.13], [1.97, 9.75, 28.49], [0.01, 0.02, 39.04], [1.97, 12.56, 38.01], [0.01, 12.56, 36.48], [1.97, 0.02, 35.63], [0.01, 0.02, 34.05], [1.97, 12.54, 33.23], [0.01, 12.51, 31.42], [1.97, 0.08, 30.95], [0.01, 11.14, 28.5], [1.97, 12.62, 28.75], [0.01, 2.81, 39.04], [1.97, 1.42, 38.01], [0.01, 1.42, 36.48], [1.97, 2.81, 35.63], [0.01, 2.81, 34.05], [1.97, 1.43, 33.28], [0.01, 1.42, 31.61], [1.97, 2.85, 30.94], [0.01, 0.09, 28.92], [1.97, 1.46, 28.6]], "largest_force_eV_per_A": 0.043}, "run_times": ["structure search with the learned potential PET-MAD and D3 (120 atoms): 205 s on 16 vCPUs (AMD EPYC).", "r²SCAN+rVV10 potentials and edges of a bulk crystal in our DFT code (5 atoms): 6 s on 16 vCPUs (AMD EPYC).", "HSE06 band edges of a bulk crystal in our DFT code (5 atoms): 7 s on 16 vCPUs (AMD EPYC).", "r²SCAN+rVV10 relaxation of a slab in our DFT code, 3 runs (50 to 120 atoms): 46 to 733 s each on 16 vCPUs (Intel Xeon).", "r²SCAN+rVV10 single point of a slab in our DFT code, 3 runs (50 to 120 atoms): 39 to 440 s each on 16 vCPUs (Intel Xeon)."]}